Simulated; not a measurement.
{"material": "amorphous Si₆₅Mg₃₅ oxide", "family": "silicate, aluminate and oxynitride glasses", "design": {"Al": 0, "Mg": 35, "Sr": 0, "La": 0, "Y": 0, "Sc": 0, "Ta": 0, "Ti": 0, "nitrogen": 0}, "nominal_atomic_percent": {"Si": 24.53, "Mg": 13.21, "O": 62.26}, "method": "One small cell of this glass, which a learned potential quenched from the melt. r²SCAN in the DFT code relaxed the atoms without spin, in a cell whose volume the potential had set, and HSE06 was run on the result. A gap lies between a cell's highest filled and lowest empty levels at Γ, so tail and defect states count. The formation energy is from the elements' crystals and O₂ and N₂ molecules, with no correction. The quench is many orders of magnitude faster than any real melt's, and the glass has no hydrogen or pores, so a deposited film may be denser or lighter. This composition may crystallise or unmix when it is really melted.", "check_against_measurements": "None of these values has been checked against measurements.", "atoms_in_the_cell": {"Mg": 11, "O": 51, "Si": 20}, "shows_crystalline_order": false, "formation_energy_ev_per_atom": -2.917, "r2scan_gap_ev": 4.037, "hse06_gap_ev": 5.149, "relaxation": {"converged": true, "steps": 4, "energy_change_ev": -0.106, "largest_force_left_ev_per_angstrom": 0.057}, "structure_from_the_learned_potential": {"cubic_cell_side_angstrom": 10.362, "positions_angstrom": {"Mg": [[3.436, 2.696, 4.523], [3.129, 7.734, 9.345], [6.888, 8.793, 5.084], [0.718, 9.332, 0.439], [4.634, 9.163, 6.89], [6.576, 1.084, 6.883], [7.517, 2.628, 9.041], [5.079, 8.427, 0.999], [9.097, 1.8, 1.08], [8.724, 9.14, 2.09], [1.712, 1.368, 2.807]], "O": [[6.306, 2.995, 7.428], [4.367, 9.006, 2.574], [9.911, 5.385, 5.953], [3.539, 0.933, 3.737], [9.468, 2.273, 9.539], [4.666, 5.216, 6.769], [1.078, 3.833, 8.52], [0.033, 8.048, 1.813], [1.379, 10.107, 6.833], [7.535, 0.377, 5.279], [1.332, 8.543, 9.094], [4.052, 9.454, 10.056], [8.878, 4.007, 7.903], [2.438, 3.395, 3.024], [3.612, 7.64, 7.401], [7.486, 0.685, 8.561], [7.066, 2.421, 0.599], [5.366, 4.285, 0.109], [8.646, 0.601, 2.75], [0.878, 1.193, 4.566], [7.227, 5.049, 6.137], [5.314, 3.557, 5.011], [4.44, 1.68, 0.49], [5.036, 9.429, 5.046], [7.456, 8.531, 9.435], [2.218, 5.8, 5.991], [6.478, 8.253, 6.998], [9.493, 9.445, 8.039], [6.655, 5.277, 3.505], [0.61, 6.859, 4.102], [2.834, 5.636, 8.633], [2.642, 0.996, 8.996], [2.613, 1.988, 6.396], [2.067, 0.306, 1.068], [1.033, 5.455, 1.899], [9.159, 10.072, 0.263], [6.256, 6.254, 8.953], [8.486, 6.663, 7.768], [4.695, 0.734, 7.377], [5.316, 3.248, 2.465], [4.326, 6.8, 0.248], [3.664, 3.203, 8.422], [7.473, 7.944, 3.302], [2.442, 3.957, 0.393], [8.956, 5.975, 2.494], [6.648, 6.516, 1.205], [7.509, 2.708, 3.878], [0.389, 2.725, 1.716], [0.025, 2.015, 6.987], [6.075, 0.563, 3.148], [0.545, 7.699, 6.636]], "Si": [[5.617, 5.881, 0.049], [7.132, 7.446, 8.243], [5.535, 2.831, 0.902], [0.627, 8.934, 7.678], [3.368, 6.081, 7.119], [0.75, 6.449, 5.655], [1.13, 1.193, 6.106], [8.628, 5.29, 6.924], [6.272, 3.721, 3.656], [1.524, 3.89, 1.783], [4.663, 10.151, 3.627], [5.872, 4.202, 6.476], [3.339, 0.51, 0.059], [3.48, 1.703, 7.795], [7.5, 1.05, 3.789], [8.399, 9.876, 9.167], [10.126, 2.963, 8.272], [0.113, 6.599, 2.567], [2.523, 4.107, 9.169], [7.419, 6.434, 2.666]]}}, "structure_relaxed_by_dft": {"cubic_cell_side_angstrom": 10.362, "positions_angstrom": {"Mg": [[3.412, 2.754, 4.536], [3.113, 7.732, 9.345], [6.888, 8.801, 5.08], [0.731, 9.352, 0.444], [4.615, 9.157, 6.869], [6.575, 1.053, 6.869], [7.518, 2.6, 9.038], [4.964, 8.419, 1.063], [9.114, 1.825, 1.087], [8.745, 9.16, 2.101], [1.736, 1.398, 2.832]], "O": [[6.306, 2.985, 7.415], [4.288, 9.064, 2.613], [9.922, 5.377, 5.95], [3.569, 1.006, 3.774], [9.456, 2.248, 9.534], [4.682, 5.23, 6.785], [1.073, 3.793, 8.504], [0.044, 8.064, 1.828], [1.4, 10.089, 6.817], [7.567, 0.371, 5.262], [1.329, 8.554, 9.096], [4.015, 9.452, 10.071], [8.876, 3.972, 7.888], [2.419, 3.426, 3.034], [3.605, 7.632, 7.414], [7.479, 0.661, 8.556], [7.064, 2.394, 0.586], [5.399, 4.28, 0.101], [8.674, 0.618, 2.742], [0.859, 1.184, 4.555], [7.24, 5.053, 6.148], [5.323, 3.574, 5.005], [4.432, 1.678, 0.503], [5.062, 9.485, 5.055], [7.499, 8.515, 9.418], [2.225, 5.79, 5.98], [6.482, 8.229, 6.994], [9.503, 9.463, 8.014], [6.687, 5.272, 3.492], [0.606, 6.845, 4.099], [2.817, 5.621, 8.626], [2.613, 1.012, 9.018], [2.573, 1.995, 6.414], [2.064, 0.326, 1.099], [1.056, 5.486, 1.876], [9.17, 10.068, 0.256], [6.258, 6.267, 8.967], [8.49, 6.637, 7.77], [4.676, 0.738, 7.384], [5.323, 3.245, 2.459], [4.302, 6.787, 0.252], [3.666, 3.2, 8.416], [7.488, 7.944, 3.289], [2.441, 3.952, 0.386], [8.971, 5.972, 2.47], [6.627, 6.528, 1.219], [7.518, 2.704, 3.867], [0.387, 2.76, 1.706], [10.35, 1.948, 6.996], [6.105, 0.542, 3.128], [0.557, 7.684, 6.648]], "Si": [[5.608, 5.882, 0.055], [7.145, 7.437, 8.24], [5.541, 2.817, 0.9], [0.636, 8.936, 7.674], [3.354, 6.077, 7.127], [0.755, 6.443, 5.651], [1.113, 1.174, 6.092], [8.651, 5.266, 6.93], [6.286, 3.717, 3.647], [1.522, 3.906, 1.784], [4.665, 10.201, 3.641], [5.886, 4.205, 6.471], [3.314, 0.517, 0.072], [3.452, 1.692, 7.803], [7.517, 1.046, 3.78], [8.422, 9.873, 9.158], [10.121, 2.917, 8.265], [0.122, 6.605, 2.554], [2.511, 4.09, 9.16], [7.439, 6.437, 2.652]]}}, "run_times": ["a learned potential's quench at 7 K/ps in LAMMPS, 4 melts to a run, 4 runs (400 atoms): 3,318 to 5,783 s each on 4 vCPUs (AMD EPYC, Intel Xeon).", "a learned potential's quench of 6 small cells in LAMMPS (82 atoms): 299 s on 4 vCPUs (AMD EPYC).", "r²SCAN relaxation, 6 runs (80 to 82 atoms): 14 to 59 s each on 16 vCPUs (AMD EPYC, Intel Xeon).", "r²SCAN single point, 6 runs (80 to 82 atoms): 4 to 10 s each on 16 vCPUs (AMD EPYC).", "HSE06 single point, 6 runs (80 to 82 atoms): 12 to 22 s each on 16 vCPUs (AMD EPYC)."]}